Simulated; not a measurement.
{"material": "Fm-3m LaN(100) on Pnma YScO₃(100)", "family": "junctions of semiconductors and insulators", "design": {"substrate": "YScO3", "film": "LaN", "fit": 1}, "method": "One abrupt interface between two stoichiometric slabs in vacuum, at 0 K, with the film strained to the substrate. Indices are on the axes of each space group's standard setting. Each crystal was relaxed beforehand in r²SCAN+rVV10 in VASP. The learned potential PET-MAD ranked its faces and endings, and with D3 chose the arrangement, and but for magnetic metals and some other magnets set the film's thinning and inner displacements and each slab's far face, which DFT holds as they are. r²SCAN+rVV10 in our DFT code (PAW, 480 eV, dipole correction) relaxed up to 6 Å on each side of the interface, and the same atoms of each slab alone, for up to three pairs of endings. The values are those of the pair with the highest work of separation less the cost of its two cuts, which is the potential's less what the bare slabs gain in DFT. Band edges are those of the unstrained bulk crystals in HSE06, plus any spin–orbit shift from r²SCAN in VASP, lined up by the atoms' potentials in each slab's middle, and followed to the interface along any field there.", "check_against_measurements": {"summary": "The valence offsets were compared with published measurements on 103 pairs, whatever face was measured, and the conduction offsets on 40, many of them derived from measured gaps. They were 0.91 and 0.93 eV off (root mean square). Half of the valence offsets were within 0.38 eV, but 19 missed by over 1 eV, and the worst by 3.9 eV. Sorted afterwards, those with a face that is said to be made neutral by a partly filled plane, or with a warning of a field, did no better than predicting no change, and those with a gap of over 6 eV were about 1.2 eV off. The work and the dipole are unchecked. About a fifth of the library was added after this comparison: most of its magnets, ordered alloys and semimetals, every crystal of over 24 atoms, and those with Pr, Nd or a noble gas.", "properties": {"valence offset": {"bar": "missed, with a mean error in a change of 0.92 eV, against a bar of 0.35 and 1.76 for predicting no change", "least_change_taken_as_resolved": "0.95 eV"}, "conduction offset": {"bar": "missed, with a mean error in a change of 0.70 eV, against a bar of 0.35 and 1.42 for predicting no change", "least_change_taken_as_resolved": "0.95 eV"}}}, "known_limit": "Our DFT code often warns that a k-mesh, which is shifted off Γ, lacks the crystal's symmetry. For 107 bulk crystals with that warning, the HSE06 gaps were within 0.1 eV of VASP's. Its effect on the slabs is untested.", "warnings": ["Nothing tests how far the two crystals would react in time, or whether this interface could be grown. Other faces, endings or oxygen contents can give very different values."], "caution": "Some of these results are doubtful; see the notes after them.", "substrate": {"formula": "YScO3", "space_group": "Pnma", "lattice_lengths_A": [5.715, 7.888, 5.417], "face": "(100)", "cells_in_the_ending": 1, "outer_planes_before_relaxing": "O₂, YO at 0.8 Å, Sc₂ at 1.1 Å, YO at 1.4 Å", "on_the_relaxed_bare_face": "each element's outermost atom lies at a depth of 0.0 Å for O, 0.7 Å for Y and 0.9 Å for Sc", "hse06_gap_eV": 6.3, "r2scan_rvv10_gap_without_spin_orbit_coupling_eV": 5.03, "spin_orbit_coupling_included": true, "bare_ionisation_energy_eV": 7.09, "bare_electron_affinity_eV": 0.79}, "film": {"formula": "LaN", "space_group": "Fm-3m", "lattice_lengths_A": [5.29, 5.29, 5.29], "face": "(100)", "cells_in_the_ending": 1, "outer_planes_before_relaxing": "LaN, LaN at 2.6 Å", "on_the_relaxed_bare_face": "each element's outermost atom lies at a depth of 0.0 Å for La and 0.1 Å for N", "note": "The lattice lengths are the unstrained crystal's, and the bare levels the strained film's.", "hse06_gap_eV": 0.64, "r2scan_rvv10_gap_without_spin_orbit_coupling_eV": 0.13, "spin_orbit_coupling_included": true, "bare_ionisation_energy_eV": 3.49, "bare_electron_affinity_eV": 2.84}, "fit": "6 cells of LaN(100) on 2 of YScO₃(100), with [001] along [001], in 85.5 Å² and 248 atoms; the film is strained by +2.4% and −0.6% in the plane and −0.2% along its normal", "values": {"valence_offset_eV": 2.91, "conduction_offset_eV": -2.75, "work_of_separation_J_per_m2": 1.04, "shortest_distance_across_A": 2.26, "interface_dipole_eV": -0.7, "alignment": "straddling (type I), with the lower conduction edge in LaN and the higher valence edge in LaN"}, "standard_errors": {}, "definitions": {"valence_offset_eV": "The film's valence edge less the substrate's.", "conduction_offset_eV": "The film's conduction edge less the substrate's.", "work_of_separation_J_per_m2": "The energy to part the interface into two relaxed slabs, with the film still strained.", "shortest_distance_across_A": "The shortest distance between an atom of the substrate and one of the film.", "interface_dipole_eV": "How far joining raises the film's levels against the substrate's, from where a common vacuum level puts them."}, "search": ["the learned potential PET-MAD, with D3's dispersion, relaxed 32 placings, and has a work of separation of 1.24 J/m² for this one", "YScO₃ ends, before relaxing and in one cell of its face, in O₂, YO at 0.8 Å, Sc₂ at 1.1 Å, YO at 1.4 Å", "LaN ends, before relaxing and in one cell of its face, in LaN, LaN at 2.6 Å"], "other_endings": [], "bonding": "shortest distance across 2.26 Å (N–Y, the film's atom first); contacts within 1.17 times their covalent radii and 0.7 Å of both atoms' shortest: N–Y 2.3 per nm² at 2.26–2.30 Å, La–O 11.7 per nm² at 2.54–3.18 Å, La–Sc 2.3 per nm² at 3.23–3.32 Å", "structure": {"cell_A": [[5.417, 0.0, 0.0], [0.0, 15.777, 0.0], [0.0, 0.0, 56.0]], "symbols": "O O Y O Sc Sc O Y O O O O Y O Sc Sc O Y O O O O Y O Sc Sc O Y O O O O Y O Sc Sc O Y O O O O Y O Sc Sc O Y O O O O Y O Sc Sc O Y O O O O Y O Sc Sc O Y O O O O Y O Sc Sc O Y O O O O Y O Sc Sc O Y O O O O Y O Sc Sc O Y O O O O Y O Sc Sc O Y O O O O Y O Sc Sc O Y O O O O Y O Sc Sc O Y O O O O Y O Sc Sc O Y O O La N La N La N La N La N La N La N La N La N La N La N La N La N La N La N La N La N La N La N La N La N La N La N La N La N La N La N La N La N La N La N La N La N La N La N La N La N La N La N La N La N La N La N La N La N La N La N La N La N La N La N La N La N La N", "substrate_atoms": 140, "positions_from_the_learned_potential_A": [[3.43, 3.81, 7.16], [3.43, 0.14, 7.16], [2.8, 5.92, 7.83], [0.57, 1.97, 7.61], [5.25, 0.12, 8.02], [5.25, 3.83, 8.02], [4.91, 5.92, 8.17], [2.65, 1.98, 8.17], [1.57, 4.49, 9.12], [1.57, 7.35, 9.12], [4.4, 3.44, 9.76], [4.4, 0.51, 9.76], [0.15, 5.92, 10.43], [1.99, 1.97, 10.44], [2.67, 0.02, 10.8], [2.67, 3.92, 10.8], [3.39, 5.92, 11.05], [5.3, 1.97, 11.19], [1.04, 4.48, 11.95], [1.05, 7.35, 11.95], [3.73, 3.41, 12.56], [3.73, 0.53, 12.56], [2.61, 5.92, 13.29], [0.7, 1.97, 13.33], [0.0, 0.0, 13.66], [0.0, 3.94, 13.66], [4.71, 5.92, 13.98], [2.81, 1.97, 14.02], [1.68, 4.48, 14.76], [1.68, 7.36, 14.76], [4.39, 3.41, 15.41], [4.39, 0.53, 15.41], [0.1, 5.92, 16.15], [2.01, 1.97, 16.19], [2.71, 0.0, 16.52], [2.71, 3.94, 16.52], [3.41, 5.92, 16.84], [5.31, 1.97, 16.88], [1.03, 4.48, 17.62], [1.03, 7.36, 17.62], [3.73, 3.41, 18.27], [3.73, 0.53, 18.27], [2.61, 5.92, 19.01], [0.7, 1.97, 19.05], [0.0, 0.0, 19.37], [0.0, 3.94, 19.37], [4.71, 5.92, 19.7], [2.81, 1.97, 19.74], [1.68, 4.48, 20.48], [1.68, 7.36, 20.48], [4.39, 3.38, 21.1], [4.37, 0.52, 21.13], [0.1, 5.92, 21.78], [2.02, 1.97, 21.96], [2.74, 15.77, 22.28], [2.72, 3.93, 22.14], [3.4, 5.92, 22.42], [5.3, 1.93, 22.61], [0.99, 4.48, 23.24], [1.02, 7.33, 23.26], [3.71, 3.55, 23.91], [3.87, 0.62, 23.99], [2.55, 5.86, 24.5], [0.54, 2.11, 24.93], [0.23, 0.04, 25.11], [5.4, 4.16, 24.95], [4.49, 5.92, 25.45], [2.72, 2.21, 25.32], [1.65, 4.44, 25.98], [1.81, 7.43, 25.88], [3.43, 11.7, 7.16], [3.43, 8.03, 7.16], [2.8, 13.81, 7.83], [0.57, 9.86, 7.61], [5.25, 8.0, 8.02], [5.25, 11.72, 8.02], [4.91, 13.81, 8.17], [2.65, 9.86, 8.17], [1.57, 12.38, 9.12], [1.57, 15.23, 9.12], [4.4, 11.32, 9.76], [4.4, 8.39, 9.76], [0.15, 13.81, 10.43], [1.99, 9.86, 10.44], [2.67, 7.91, 10.8], [2.67, 11.81, 10.8], [3.39, 13.81, 11.05], [5.3, 9.86, 11.19], [1.04, 12.37, 11.95], [1.05, 15.24, 11.95], [3.73, 11.3, 12.56], [3.73, 8.42, 12.56], [2.61, 13.8, 13.29], [0.7, 9.86, 13.33], [0.0, 7.89, 13.66], [0.0, 11.83, 13.66], [4.71, 13.8, 13.98], [2.81, 9.86, 14.02], [1.68, 12.36, 14.76], [1.68, 15.24, 14.76], [4.39, 11.3, 15.41], [4.39, 8.42, 15.41], [0.1, 13.8, 16.15], [2.01, 9.86, 16.19], [2.71, 7.89, 16.52], [2.71, 11.83, 16.52], [3.41, 13.8, 16.84], [5.31, 9.86, 16.88], [1.03, 12.36, 17.62], [1.03, 15.24, 17.62], [3.73, 11.3, 18.27], [3.73, 8.42, 18.27], [2.61, 13.8, 19.01], [0.7, 9.86, 19.05], [0.0, 7.89, 19.37], [0.0, 11.83, 19.37], [4.71, 13.8, 19.7], [2.81, 9.86, 19.74], [1.68, 12.36, 20.48], [1.68, 15.24, 20.48], [4.38, 11.32, 21.15], [4.39, 8.46, 21.11], [0.12, 13.78, 21.87], [2.02, 9.86, 21.98], [2.73, 7.9, 22.16], [2.74, 11.83, 22.32], [3.43, 13.81, 22.71], [5.29, 9.9, 22.65], [0.98, 12.25, 23.33], [0.98, 15.35, 23.29], [3.89, 11.22, 24.03], [3.81, 8.34, 23.91], [2.91, 13.83, 24.97], [0.55, 9.73, 25.06], [0.04, 7.66, 24.98], [0.23, 11.81, 25.18], [5.03, 13.83, 25.55], [2.75, 9.59, 25.39], [2.1, 12.01, 25.94], [2.08, 15.64, 25.93], [3.05, 6.06, 48.84], [0.35, 6.05, 48.75], [0.35, 6.06, 46.33], [3.04, 6.06, 46.41], [3.05, 6.06, 43.75], [0.34, 6.06, 43.75], [0.34, 6.06, 41.11], [3.05, 6.06, 41.11], [3.05, 6.06, 38.47], [0.34, 6.06, 38.47], [0.34, 6.06, 35.83], [3.05, 6.06, 35.83], [3.05, 6.06, 33.2], [0.34, 6.06, 33.2], [0.35, 6.06, 30.52], [2.98, 6.05, 30.58], [3.15, 6.34, 27.75], [5.37, 6.53, 28.3], [3.05, 11.32, 48.84], [0.35, 11.31, 48.75], [0.35, 11.32, 46.33], [3.04, 11.32, 46.41], [3.05, 11.32, 43.75], [0.34, 11.32, 43.75], [0.34, 11.32, 41.11], [3.05, 11.32, 41.11], [3.05, 11.32, 38.47], [0.34, 11.32, 38.47], [0.34, 11.32, 35.83], [3.05, 11.32, 35.83], [3.05, 11.32, 33.2], [0.34, 11.32, 33.2], [0.35, 11.33, 30.65], [3.01, 11.28, 30.7], [3.08, 11.49, 28.16], [0.13, 11.43, 28.22], [0.34, 8.69, 48.84], [3.06, 8.68, 48.75], [3.06, 8.69, 46.33], [0.34, 8.69, 46.41], [0.34, 8.69, 43.75], [3.05, 8.69, 43.75], [3.05, 8.69, 41.11], [0.34, 8.69, 41.11], [0.34, 8.69, 38.47], [3.05, 8.69, 38.47], [3.05, 8.69, 35.83], [0.34, 8.69, 35.83], [0.34, 8.69, 33.2], [3.05, 8.69, 33.2], [3.04, 8.68, 30.67], [0.49, 8.77, 30.62], [0.34, 8.86, 28.03], [3.33, 9.02, 27.6], [3.05, 0.8, 48.84], [0.35, 0.79, 48.75], [0.35, 0.8, 46.33], [3.04, 0.81, 46.41], [3.05, 0.8, 43.75], [0.34, 0.8, 43.75], [0.34, 0.8, 41.11], [3.05, 0.8, 41.11], [3.05, 0.8, 38.47], [0.34, 0.8, 38.47], [0.34, 0.8, 35.83], [3.05, 0.8, 35.83], [3.05, 0.8, 33.2], [0.34, 0.8, 33.2], [0.36, 0.76, 30.66], [3.01, 0.87, 30.69], [3.08, 0.53, 28.16], [0.23, 0.68, 28.25], [0.34, 13.95, 48.84], [3.06, 13.94, 48.75], [3.06, 13.95, 46.33], [0.34, 13.95, 46.41], [0.34, 13.95, 43.75], [3.05, 13.95, 43.75], [3.05, 13.95, 41.11], [0.34, 13.95, 41.11], [0.34, 13.95, 38.47], [3.05, 13.95, 38.47], [3.05, 13.95, 35.83], [0.34, 13.95, 35.83], [0.34, 13.95, 33.2], [3.05, 13.95, 33.2], [3.04, 13.92, 30.72], [0.44, 13.95, 30.69], [0.34, 13.91, 28.04], [3.31, 13.9, 28.32], [0.34, 3.43, 48.84], [3.06, 3.42, 48.75], [3.06, 3.43, 46.33], [0.34, 3.43, 46.41], [0.34, 3.43, 43.75], [3.05, 3.43, 43.75], [3.05, 3.43, 41.11], [0.34, 3.43, 41.11], [0.34, 3.43, 38.47], [3.05, 3.43, 38.47], [3.05, 3.43, 35.83], [0.34, 3.43, 35.83], [0.34, 3.43, 33.2], [3.05, 3.43, 33.2], [3.07, 3.43, 30.64], [0.34, 3.4, 30.49], [0.32, 3.1, 27.96], [3.49, 2.8, 27.41]], "relaxed_positions_A": [[3.43, 3.81, 7.16], [3.43, 0.14, 7.16], [2.8, 5.92, 7.83], [0.57, 1.97, 7.61], [5.25, 0.12, 8.02], [5.25, 3.83, 8.02], [4.91, 5.92, 8.17], [2.65, 1.98, 8.17], [1.57, 4.49, 9.12], [1.57, 7.35, 9.12], [4.4, 3.44, 9.76], [4.4, 0.51, 9.76], [0.15, 5.92, 10.43], [1.99, 1.97, 10.44], [2.67, 0.02, 10.8], [2.67, 3.92, 10.8], [3.39, 5.92, 11.05], [5.3, 1.97, 11.19], [1.04, 4.48, 11.95], [1.05, 7.35, 11.95], [3.73, 3.41, 12.56], [3.73, 0.53, 12.56], [2.61, 5.92, 13.29], [0.7, 1.97, 13.33], [0.0, 0.0, 13.66], [0.0, 3.94, 13.66], [4.71, 5.92, 13.98], [2.81, 1.97, 14.02], [1.68, 4.48, 14.76], [1.68, 7.36, 14.76], [4.39, 3.41, 15.41], [4.39, 0.53, 15.41], [0.1, 5.92, 16.15], [2.01, 1.97, 16.19], [2.71, 0.0, 16.52], [2.71, 3.94, 16.52], [3.41, 5.92, 16.84], [5.31, 1.97, 16.88], [1.03, 4.48, 17.62], [1.03, 7.36, 17.62], [3.73, 3.41, 18.27], [3.73, 0.53, 18.27], [2.61, 5.92, 19.01], [0.7, 1.97, 19.05], [0.0, 0.0, 19.37], [0.0, 3.94, 19.37], [4.71, 5.92, 19.7], [2.81, 1.97, 19.74], [1.68, 4.48, 20.48], [1.68, 7.36, 20.48], [4.38, 3.39, 21.09], [4.38, 0.54, 21.11], [0.1, 5.93, 21.8], [2.02, 1.97, 21.95], [2.75, 15.77, 22.27], [2.71, 3.93, 22.15], [3.39, 5.91, 22.43], [5.29, 1.96, 22.62], [0.97, 4.47, 23.26], [1.01, 7.34, 23.28], [3.73, 3.52, 23.89], [3.87, 0.57, 23.97], [2.54, 5.84, 24.54], [0.53, 2.07, 24.88], [0.22, 0.02, 25.08], [5.38, 4.11, 25.0], [4.51, 5.92, 25.45], [2.72, 2.18, 25.31], [1.66, 4.39, 25.97], [1.83, 7.45, 25.88], [3.43, 11.7, 7.16], [3.43, 8.03, 7.16], [2.8, 13.81, 7.83], [0.57, 9.86, 7.61], [5.25, 8.0, 8.02], [5.25, 11.72, 8.02], [4.91, 13.81, 8.17], [2.65, 9.86, 8.17], [1.57, 12.38, 9.12], [1.57, 15.23, 9.12], [4.4, 11.32, 9.76], [4.4, 8.39, 9.76], [0.15, 13.81, 10.43], [1.99, 9.86, 10.44], [2.67, 7.91, 10.8], [2.67, 11.81, 10.8], [3.39, 13.81, 11.05], [5.3, 9.86, 11.19], [1.04, 12.37, 11.95], [1.05, 15.24, 11.95], [3.73, 11.3, 12.56], [3.73, 8.42, 12.56], [2.61, 13.8, 13.29], [0.7, 9.86, 13.33], [0.0, 7.89, 13.66], [0.0, 11.83, 13.66], [4.71, 13.8, 13.98], [2.81, 9.86, 14.02], [1.68, 12.36, 14.76], [1.68, 15.24, 14.76], [4.39, 11.3, 15.41], [4.39, 8.42, 15.41], [0.1, 13.8, 16.15], [2.01, 9.86, 16.19], [2.71, 7.89, 16.52], [2.71, 11.83, 16.52], [3.41, 13.8, 16.84], [5.31, 9.86, 16.88], [1.03, 12.36, 17.62], [1.03, 15.24, 17.62], [3.73, 11.3, 18.27], [3.73, 8.42, 18.27], [2.61, 13.8, 19.01], [0.7, 9.86, 19.05], [0.0, 7.89, 19.37], [0.0, 11.83, 19.37], [4.71, 13.8, 19.7], [2.81, 9.86, 19.74], [1.68, 12.36, 20.48], [1.68, 15.24, 20.48], [4.39, 11.3, 21.14], [4.39, 8.45, 21.1], [0.14, 13.77, 21.87], [2.02, 9.86, 21.97], [2.73, 7.9, 22.19], [2.76, 11.82, 22.31], [3.44, 13.8, 22.65], [5.29, 9.89, 22.67], [1.01, 12.25, 23.32], [1.03, 15.3, 23.31], [3.89, 11.24, 24.01], [3.82, 8.36, 23.9], [2.88, 13.85, 24.91], [0.53, 9.76, 25.07], [0.04, 7.68, 25.02], [0.23, 11.85, 25.16], [4.99, 13.83, 25.53], [2.75, 9.63, 25.39], [2.08, 12.07, 25.96], [2.05, 15.62, 25.96], [3.07, 6.1, 49.02], [0.36, 6.09, 48.93], [0.36, 6.1, 46.51], [3.06, 6.11, 46.59], [3.07, 6.1, 43.93], [0.36, 6.1, 43.93], [0.36, 6.1, 41.29], [3.07, 6.1, 41.29], [3.07, 6.1, 38.65], [0.36, 6.1, 38.65], [0.36, 6.1, 36.02], [3.07, 6.1, 36.02], [3.07, 6.1, 33.38], [0.36, 6.1, 33.38], [0.36, 6.11, 30.61], [2.98, 6.04, 30.72], [3.18, 6.42, 27.79], [5.34, 6.64, 28.37], [3.07, 11.36, 49.02], [0.36, 11.35, 48.93], [0.36, 11.36, 46.51], [3.06, 11.36, 46.59], [3.07, 11.36, 43.93], [0.36, 11.36, 43.93], [0.36, 11.36, 41.29], [3.07, 11.36, 41.29], [3.07, 11.36, 38.65], [0.36, 11.36, 38.65], [0.36, 11.36, 36.02], [3.07, 11.36, 36.02], [3.07, 11.36, 33.38], [0.36, 11.36, 33.38], [0.36, 11.38, 30.78], [3.08, 11.28, 30.81], [3.1, 11.55, 28.23], [0.13, 11.46, 28.35], [0.36, 8.73, 49.02], [3.07, 8.72, 48.93], [3.07, 8.73, 46.51], [0.35, 8.73, 46.59], [0.36, 8.73, 43.93], [3.07, 8.73, 43.93], [3.07, 8.73, 41.29], [0.36, 8.73, 41.29], [0.36, 8.73, 38.65], [3.07, 8.73, 38.65], [3.07, 8.73, 36.02], [0.36, 8.73, 36.02], [0.36, 8.73, 33.38], [3.07, 8.73, 33.38], [3.03, 8.73, 30.8], [0.63, 8.81, 30.73], [0.36, 8.96, 28.07], [3.41, 9.09, 27.53], [3.07, 0.84, 49.02], [0.36, 0.84, 48.93], [0.36, 0.84, 46.51], [3.06, 0.85, 46.59], [3.07, 0.84, 43.93], [0.36, 0.84, 43.93], [0.36, 0.84, 41.29], [3.07, 0.84, 41.29], [3.07, 0.84, 38.65], [0.36, 0.84, 38.65], [0.36, 0.84, 36.02], [3.07, 0.84, 36.02], [3.07, 0.84, 33.38], [0.36, 0.84, 33.38], [0.37, 0.79, 30.79], [3.07, 0.93, 30.8], [3.1, 0.55, 28.23], [0.27, 0.71, 28.38], [0.36, 13.99, 49.02], [3.07, 13.98, 48.93], [3.07, 13.99, 46.51], [0.35, 13.99, 46.59], [0.36, 13.99, 43.93], [3.07, 13.99, 43.93], [3.07, 13.99, 41.29], [0.36, 13.99, 41.29], [0.36, 13.99, 38.65], [3.07, 13.99, 38.65], [3.07, 13.99, 36.02], [0.36, 13.99, 36.02], [0.36, 13.99, 33.38], [3.07, 13.99, 33.38], [3.05, 13.96, 30.85], [0.6, 13.98, 30.83], [0.37, 13.94, 28.07], [3.44, 13.94, 28.44], [0.36, 3.47, 49.02], [3.07, 3.46, 48.93], [3.07, 3.47, 46.51], [0.35, 3.48, 46.59], [0.36, 3.47, 43.93], [3.07, 3.47, 43.93], [3.07, 3.47, 41.29], [0.36, 3.47, 41.29], [0.36, 3.47, 38.65], [3.07, 3.47, 38.65], [3.07, 3.47, 36.02], [0.36, 3.47, 36.02], [0.36, 3.47, 33.38], [3.07, 3.47, 33.38], [3.04, 3.48, 30.77], [0.45, 3.43, 30.54], [0.37, 3.08, 28.03], [3.63, 2.75, 27.29]], "largest_force_eV_per_A": 0.059}, "notes_on_the_results": {"warnings": ["The joined cell has rearranged, moving an atom of N in LaN by 1.2 Å, and another search could end elsewhere."]}, "run_times": ["structure search with the learned potential PET-MAD and D3 (248 atoms): 452 s on 16 vCPUs (AMD EPYC).", "r²SCAN+rVV10 potentials and edges of a bulk crystal in our DFT code, 2 runs (2 to 20 atoms): 3 to 13 s each on 16 vCPUs (AMD EPYC).", "HSE06 band edges of a bulk crystal in our DFT code (20 atoms): 14 s on 60 vCPUs (AMD EPYC).", "HSE06 band edges of a bulk crystal in our DFT code (2 atoms): 4 s on 16 vCPUs (AMD EPYC).", "r²SCAN+rVV10 relaxation of a slab in our DFT code, 3 runs (108 to 248 atoms): 199 to 2,517 s each on 16 vCPUs (AMD EPYC, Intel Xeon).", "r²SCAN+rVV10 single point of a slab in our DFT code, 3 runs (108 to 248 atoms): 100 to 488 s each on 16 vCPUs (AMD EPYC)."]}